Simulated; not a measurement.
{"subject": "a clean grain boundary", "material": "Si (diamond)", "boundary": "Σ51 (551)[1-10] symmetric tilt boundary", "method": "Plane-wave PAW DFT in our DFT code, at 0 K, without vibrations or spin–orbit coupling. The cell is a periodic bicrystal of 80 atoms, with two equivalent boundaries about 15 Å apart. r²SCAN relaxed its atoms (to 0.01 eV/Å, from a shaken start in place of the program's test for saddles) and its third vector, with the other two held at r²SCAN's bulk lattice. The boundary's energy is the bicrystal's excess over the perfect crystal, on the same k-points in the plane. The work of separation is the energy to part one boundary into two faces in 2 times its repeat, so it has no plastic work and no larger reconstruction. The faces are as the cut leaves them, and may keep part of the boundary. They may also be rough, or rebuild within that repeat as they relax. r²SCAN relaxed the faces on a coarser mesh, and their energy is on one as fine as the bicrystal's. Wherever its k-points in the plane aren't the bicrystal's, the work counts from a further single point of the bicrystal on them. The values in HSE06 and PBEsol are single points on r²SCAN's structures, scaled evenly to each method's own bulk volume. The bicrystal's mesh has 9 k-points (5 in HSE06), a Gaussian smearing of 0.01 eV is extrapolated to none, and the smooth cutoff's middle is 450 eV in r²SCAN, 300 eV in HSE06 and 450 eV in PBEsol. The search for lower electronic states was on for these energies.", "search": "Potentials only proposed the structures. 861 trials, many with annealing, varied the grains' slide and the boundary's number of atoms, in repeats of up to 2 coincidence cells. Most ran on Tersoff's and Kumagai's potentials for silicon, scaled to this lattice, and the learned potential PET-MAD ranked the best. The first two searches, which were independent, ended on the same energy. No other form came close on the potential, and r²SCAN relaxed this one. The cut is the weakest that the potential found in 696 trials, in the boundary's own repeat and a larger one. It tried flat and wavy cuts, and others from annealing which side each atom goes to, on a fitted count of broken bonds.", "lab_check": "Our energies of semiconductors' boundaries have no lab check, as we found no usable measurement in Si or Ge.", "our_tests": "These are of samples from all our crystals. Of 62 boundaries searched again, about three times as long and from other seeds, 4 fell by 3 to 5% in energy and no other by over 1%. In 30, grains 1.7 times as thick changed the energy by 1.3% on average (at most 6.5%), and the excess volume by 0.03 Å (10% of its mean). Relaxing 13 again, with no symmetry and the program's own tolerances and test for saddles, left 12 within 0.5%, while one grain of the other transformed. On six, VASP's r²SCAN was within 3% of our DFT code's in the work of separation, and in the energy within 4%, or 0.003 J/m² for a twin of 0.02.", "doubts": ["Its work of separation is an upper bound, as a larger repeat or a further search may find a weaker cut."], "geometry": {"relation": "The upper grain is the lower one turned by 180° about the boundary's normal.", "disorientation_deg": 16.1, "lower_grain's_directions": {"x": "[1-10]", "y": "[1 1 -10]"}, "r²SCAN_lattice_constants_A": [5.444, 5.444, 5.444], "in_series": ["symmetric tilt about [1-10], at 163.9° (the tilt angle, which is 0° on (001))"]}, "boundary_energy_J_m2": {"r²SCAN": 0.501, "HSE06": 0.496, "PBEsol": 0.434}, "work_of_separation_J_m2": {"r²SCAN": 2.95, "HSE06": 2.96, "PBEsol": 2.74}, "agreement": "The methods agree on the sign of the boundary's energy, and span 13% of r²SCAN's value. The methods agree on the sign of the work of separation, and span 7% of r²SCAN's value.", "r²SCAN_plain_faces": {"about": "r²SCAN relaxed the perfect crystal's slab, 14 Å thick or more and in its smallest repeat, at the flat cut on this plane that the potential found weakest. Where the grains' planes differ, it's the mean of their two slabs. The work to those faces is the work of that cleaving less the boundary's energy.", "work_of_cleaving_the_perfect_crystal_J_m2": 3.51, "work_of_separation_to_those_faces_J_m2": 3.0}, "r²SCAN_form": {"about": "A bond joins atoms within 2.95 Å. An atom is disturbed if its nearest shells, of twelve or more atoms, lie, as a root mean square, over a tenth of the shortest bond from their places in either grain. A hole's radius is the distance from its middle to the nearest nucleus. Counts are for one boundary.", "excess_volume_A3_per_A2": 0.01, "repeat_in_coincidence_cells": 1, "repeat's_area_A2": 52.9, "the_boundary's_plane_is": "a mirror", "disturbed_atoms_per_nm2": 30.2, "net_bonds_missing_per_nm2": 0.0, "bonds_cut_in_separation_per_nm2": 11.3, "shortest_distances_A": {"bicrystal": {"Si–Si": 2.29}, "bulk": {"Si–Si": 2.36}}, "roomiest_hole's_radius_A": {"bicrystal": 2.72, "bulk": 2.36}}, "r²SCAN_sites": {"about": "The 12 most disturbed of the boundary's unlike sites, and then the bulk's.", "columns": ["element", "height_over_the_boundary_A", "in_each_repeat", "bonds", "shortest_bond_A", "mean_bond_A", "voronoi_volume_A3"], "rows": [["Si", 1.19, 2, 4, 2.32, 2.35, 20.7], ["Si", 0.0, 1, 4, 2.38, 2.44, 23.2], ["Si", 0.0, 1, 4, 2.29, 2.3, 18.6], ["Si", 1.66, 2, 4, 2.29, 2.32, 18.8], ["Si", 0.0, 1, 4, 2.38, 2.39, 20.9], ["Si", 0.0, 1, 4, 2.31, 2.31, 19.0], ["Si", 2.63, 2, 4, 2.32, 2.37, 20.6], ["Si", 2.24, 2, 4, 2.37, 2.41, 21.6], ["Si", 1.95, 2, 4, 2.35, 2.36, 20.3], ["Si", 1.94, 2, 4, 2.31, 2.34, 19.8], ["Si", 3.63, 2, 4, 2.29, 2.33, 19.5], ["Si", 4.79, 2, 4, 2.35, 2.38, 20.6], ["Si", "bulk", null, 4, 2.36, 2.36, 20.2]]}, "band_edges_eV": {"about": "The bicrystal's levels are of its sampled k-points alone, which can miss their extremes by tenths of an eV, and a level within about 0.05 eV of an edge can't be told from it. The grains' edges are the perfect crystal's, aligned by the potentials at the atoms in their middles, and where the grains differ, the edge nearer to midgap is taken, and their offset alone narrows the cell's gap. A level beyond its edge, or a gap wider than the crystal's, comes from that sampling or the thin grains, and means only that no level was found in the gap there.", "r²SCAN": {"gap": 0.67, "the_perfect_crystal's_gap": 0.78, "highest_filled_level_over_the_valence_edge": -0.02, "lowest_empty_level_over_the_conduction_edge": -0.12}, "HSE06": {"gap": 1.04, "the_perfect_crystal's_gap": 1.13, "highest_filled_level_over_the_valence_edge": -0.01, "lowest_empty_level_over_the_conduction_edge": -0.11}, "PBEsol": {"gap": 0.4, "the_perfect_crystal's_gap": 0.48, "highest_filled_level_over_the_valence_edge": -0.03, "lowest_empty_level_over_the_conduction_edge": -0.11}}, "r²SCAN_structure": {"about": "The relaxed bicrystal, in Cartesian Å. One boundary lies at z = 15.25, and the other at about 0.", "cell": [[3.85, 0.0, 0.0], [1.925, 13.746, 0.0], [0.0, 0.0, 30.507]], "atoms": ["Si 1.92 9.23 0.00", "Si 3.85 7.95 0.00", "Si 1.92 3.94 0.00", "Si 3.85 2.54 0.00", "Si 3.85 12.05 1.19", "Si 1.92 10.80 1.66", "Si 3.85 6.70 1.94", "Si 1.92 5.35 1.95", "Si 3.85 1.44 2.24", "Si 1.92 0.12 2.63", "Si 1.92 9.64 3.63", "Si 3.85 8.30 3.68", "Si 1.92 4.28 4.04", "Si 3.85 2.93 4.12", "Si 3.85 12.74 4.79", "Si 1.92 11.40 5.15", "Si 3.85 7.22 5.74", "Si 1.92 5.87 5.81", "Si 3.85 1.86 6.25", "Si 1.92 0.54 6.56", "Si 1.92 10.31 7.24", "Si 3.85 8.95 7.36", "Si 1.92 4.79 7.89", "Si 3.85 3.43 8.01", "Si 3.85 13.21 8.70", "Si 1.92 11.88 9.00", "Si 3.85 7.88 9.44", "Si 1.92 6.52 9.52", "Si 3.85 2.34 10.10", "Si 1.92 1.01 10.47", "Si 1.92 10.81 11.13", "Si 3.85 9.47 11.22", "Si 1.92 5.45 11.57", "Si 3.85 4.10 11.62", "Si 3.85 13.62 12.63", "Si 1.92 12.30 13.01", "Si 3.85 8.40 13.30", "Si 1.92 7.05 13.31", "Si 3.85 2.95 13.59", "Si 1.92 1.70 14.06", "Si 3.85 4.52 15.25", "Si 1.92 5.80 15.25", "Si 3.85 9.80 15.25", "Si 1.92 11.20 15.25", "Si 1.92 1.70 16.44", "Si 3.85 2.95 16.91", "Si 1.92 7.05 17.19", "Si 3.85 8.40 17.20", "Si 1.92 12.30 17.50", "Si 3.85 13.62 17.88", "Si 3.85 4.10 18.89", "Si 1.92 5.45 18.94", "Si 3.85 9.47 19.29", "Si 1.92 10.81 19.38", "Si 1.92 1.01 20.04", "Si 3.85 2.34 20.41", "Si 1.92 6.52 20.99", "Si 3.85 7.88 21.07", "Si 1.92 11.88 21.51", "Si 3.85 13.21 21.81", "Si 3.85 3.43 22.50", "Si 1.92 4.79 22.62", "Si 3.85 8.95 23.14", "Si 1.92 10.31 23.26", "Si 1.92 0.54 23.95", "Si 3.85 1.86 24.25", "Si 1.92 5.87 24.69", "Si 3.85 7.22 24.77", "Si 1.92 11.40 25.35", "Si 3.85 12.74 25.72", "Si 3.85 2.93 26.38", "Si 1.92 4.28 26.47", "Si 3.85 8.30 26.82", "Si 1.92 9.64 26.87", "Si 1.92 0.12 27.88", "Si 3.85 1.44 28.26", "Si 1.92 5.35 28.56", "Si 3.85 6.70 28.57", "Si 1.92 10.80 28.85", "Si 3.85 12.05 29.32"]}, "run_times": ["search for the boundary's low forms, on Tersoff's potential for silicon (in LAMMPS) and the learned potential PET-MAD: 350 s on 16 vCPUs (AMD EPYC).", "search for the boundary's low forms, on Kumagai's potential for silicon (in LAMMPS) and the learned potential PET-MAD: 339 s on 16 vCPUs (AMD EPYC).", "r²SCAN relaxation of the bulk, in our DFT code (2 atoms): 4 s on 16 vCPUs (AMD EPYC).", "r²SCAN relaxation of one form of the boundary, with single points of it and of the perfect crystal, in our DFT code (80 atoms): 42 s on 16 vCPUs (AMD EPYC).", "r²SCAN single points of the bicrystal and the perfect crystal, in our DFT code (80 atoms): 86 s on 16 vCPUs (AMD EPYC).", "search for the weakest cut, on the learned potential PET-MAD, 2 runs (80 to 160 atoms): 48 to 204 s each on 16 vCPUs (AMD EPYC).", "r²SCAN relaxation and single point of the cleaved cell, in our DFT code, 2 runs (80 atoms): 266 to 982 s each on 16 vCPUs (AMD EPYC).", "search for the weakest cut, by annealing on broken bonds and then on the learned potential PET-MAD, 2 runs (80 to 160 atoms): 157 to 725 s each on 16 vCPUs (AMD EPYC).", "r²SCAN relaxation and single point of the cleaved cell, in our DFT code (160 atoms): 20 s on one H100.", "r²SCAN single point of the bicrystal, on the k-points of its wider cleaved cell, in our DFT code (80 atoms): 10 s on one H100.", "HSE06 relaxation of the bulk, in our DFT code (2 atoms): 17 s on 16 vCPUs (AMD EPYC).", "HSE06 single points of the bicrystal and the perfect crystal, in our DFT code (80 atoms): 18 s on one H200.", "HSE06 single point of the cleaved cell, in our DFT code (160 atoms): 24 s on one H100.", "HSE06 single point of the bicrystal, on the k-points of its wider cleaved cell, in our DFT code (80 atoms): 15 s on one H100.", "PBEsol relaxation of the bulk, in our DFT code (2 atoms): 4 s on 16 vCPUs (AMD EPYC).", "PBEsol single points of the bicrystal and the perfect crystal, in our DFT code (80 atoms): 40 s on 16 vCPUs (AMD EPYC).", "PBEsol single point of the cleaved cell, in our DFT code (160 atoms): 12 s on one H100.", "PBEsol single point of the bicrystal, on the k-points of its wider cleaved cell, in our DFT code (80 atoms): 8 s on one H100.", "search for the perfect crystal's weakest flat cut, on the learned potential PET-MAD (38 atoms): 34 s on 8 vCPUs (AMD EPYC).", "r²SCAN relaxation and single point of the cleaved cell, in our DFT code (38 atoms): 501 s on 8 vCPUs (Intel Xeon)."]}